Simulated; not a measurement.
{"reaction": "Ru(dmbd)(CO)2 + Si(OH)(NH2)3 → RuH(OSi(NH2)3)(dmbd)(CO)2", "site": "Si(OH)(NH2)3 stands for a silanol on nitride. The surface is silicon nitride.", "fragment": "Ru(dmbd)(CO)2 is a fragment of the precursor Ru(dmbd)(CO)3, and the cost of making it is left out.", "what": "Oxidative addition. It breaks H–O, and makes Ru–H and Ru–O.", "abbreviations": {"dmbd": "2,3-dimethylbutadiene, C6H10"}, "about": "In area-selective deposition, unwanted growth often starts at a few sites or flaws of the surface that should stay bare. This is one first reaction at such a site, of a precursor, a fragment of one, an inhibitor, a co-reactant or a by-product. The second reactant is a small molecule that stands for one site of a surface, and its other groups only cap the bonds that would go on into the solid. It's free in the gas, so it lacks the solid's stiffness, crowding and neighbouring sites, and a cap that bends round and binds can set a value or a trend. Each molecule is taken as a monomer, though some dimerise, as many of Al's do. The entropies and rates are those of two free molecules, so they don't give a chance of sticking to a surface. The reaction was listed by rule, so the same pair may react faster in another way, and its molecules may never have been made. A complex may be held by a cap, and needn't be the lowest. Formulas show which atoms were joined at the start, and no multiple bonds.", "method": {"program": "PySCF 2.15.1, in Gaussian basis sets with density fitting. Elements beyond Kr have scalar-relativistic core potentials, and lighter ones no relativity.", "search": "The learned potential OrbMol-v2 searched each molecule's shapes, conformers and spins. It sought the path from random guesses with the bonds half made, and by drawing the free molecules together, and followed each saddle down on both sides. Isomers of one complex are taken to interconvert freely.", "structures": "The lowest few forms of each molecule and the lowest path's saddles were relaxed in ωB97X-D3(BJ), in def2-TZVP with def2-SVP on C and H. So were that path's intermediates, and the reactants' complex and the deepest one where the potential binds them by over 34 kJ/mol, in one whole spin. That functional also gave the harmonic vibrations (by finite differences), the dipoles, the Mayer bond orders and the Hirshfeld charges, whose free atoms are spherical, spin-restricted Hartree–Fock ones.", "energies": "Single points on those structures in def2-TZVPD, with no counterpoise correction. ωB97M-V is the main method, and each molecule has the spin that is lowest in it. Open shells are unrestricted, and so is a singlet saddle, pair's complex or molecule with a partly filled d shell, where ωB97X-D3(BJ) finds that lower. Those states were tested for stability only in that functional, from which the others start. The d⁰ molecules of Cr, Ru and Os were tested too, unless a doubt says otherwise, but are taken as open shells only where all four functionals prefer that by 8 kJ/mol or more, since exact exchange favours it. Other singlet molecules are restricted and untested. r²SCAN has no exact exchange, and usually puts barriers too low. Spin–orbit coupling is left out, but for the levels of free O, OH and halogen atoms, which are from separate first-order PBE0 runs in our DFT code.", "thermal_terms": "Ideal gases at 1 bar, of rigid rotors with unscaled harmonic vibrations, each in one conformer. The entropy of modes under about 100 cm⁻¹ is damped by Grimme's formula. All the methods share these terms.", "rates": "Transition-state theory from the free reactants over each saddle, with Eckart's tunnelling. That is in series with their meeting, as hard spheres 5 Å across, and with the products' parting, by detailed balance with such a meeting (or for a single product, with its falling apart at kT/h). They're forward rates, in the limit of high pressure, with any complex in a steady state. An error of 10 kJ/mol changes one eightfold at 300 °C. The shared entropies' error can be tenfold too, and isn't in the spread."}, "known_errors": ["Against measurements on small molecules, ωB97M-V missed three of our five marks. Its reaction enthalpies are off by 7 kJ/mol on average (8%) in 27 cases with no transition metal, which passed, and by 20 (24%) in 14 with one, which missed. Its 16 rates of abstraction are off threefold on average, which passed. Its 12 other rates are off twentyfold, and their changes between like cases by 106%, which missed. The worst are its only two of transition metals: Ti(NMe2)4 with NH3 is ten million times too slow, for no known reason, and Fe(CO)4 with H2, which changes spin, 20,000 times too fast. Its 20 activation energies are off by 7 kJ/mol (42%), which missed. In that order CCSD(T), which lacks that Ti case, is off by 6%, 16%, elevenfold, eightfold and 21%. Four more cases have no calculated rate. Nearly all the rates are of silanes and germanes, and none is of Mo, W, Ru, Rh or Ir, nor of an exchange between centres, a silylation, an addition to an oxo or a transfer of O.", "In 47 random cases with a rate, most of them small, a separate search from other random starts gave one over ten times higher in 1 (2%), by 300,000 times, and over ten times lower in 2.", "DFT refines only the potential's lowest saddle for a stage, unless that fails. ", "No site's model was checked against a measurement on a surface. So a small difference between two sites may be chance."], "molecules": {"Ru(dmbd)(CO)2": {"spin": "singlet", "charges_e": ["Ru +0.30"], "dipole_D": 3.22, "symmetry_number": 1}, "Si(OH)(NH2)3": {"spin": "singlet", "reacting_bonds": ["H–O 0.96 Å, order 0.94"], "dipole_D": 1.44, "symmetry_number": 1}, "RuH(OSi(NH2)3)(dmbd)(CO)2": {"search": "This form is from a further search, which started from a minimum that was met in seeking a path to it. It's 36 kJ/mol under the first search's in ωB97M-V, from which the path was sought.", "spin": "singlet", "reacting_bonds": ["Ru–H 1.58 Å, order 0.86", "Ru–O 2.10 Å, order 0.46"], "charges_e": ["Ru +0.33"], "dipole_D": 3.29, "symmetry_number": 1}}, "the_parted_bond_in_the_product": "H–O 2.62 Å, order 0.00", "reaction_enthalpy_at_298_K_kJ_mol": {"ωB97M-V": -67.6, "PW6B95-D3(BJ)": -59.2, "PBE0-D3(BJ)": -52.6, "r²SCAN-D4": -72.2, "range": "19.6 kJ/mol, 31% of their mean size", "signs": "agree"}, "of_which_zero_point_kJ_mol": 5.4, "reaction_entropy_at_298_K_J_mol_K": -206.7, "ωB97M-V_reaction_free_energy_at_1_bar_kJ_mol": {"100 °C": 10.3, "200 °C": 32.1, "300 °C": 53.9, "400 °C": 75.7}, "paths": [{"whole_spin": "singlet", "tries": 360, "path": "The lowest found. A lower one may exist.", "stages": [{"saddle_between": "the reactants' complex and the product, by descents on the potential, whose saddle is like this one", "imaginary_mode_cm-1": "1204i", "enthalpy_over_the_free_reactants_at_298_K_kJ_mol": {"ωB97M-V": 73.0, "PW6B95-D3(BJ)": 85.0, "PBE0-D3(BJ)": 82.7, "r²SCAN-D4": 71.6, "range": "13.4 kJ/mol, 17% of their mean size", "signs": "agree"}, "of_which_zero_point_kJ_mol": -6.6, "entropy_at_298_K_J_mol_K": -204.1, "parting": ["H–O 1.47 Å, order 0.20"], "forming": ["Ru–H 1.60 Å, order 0.62", "Ru–O 2.15 Å, order 0.45"], "charge_on_the_first_reactants_atoms_e": 0.25, "structure_Å": "Ru 0.00 0.00 0.00; C 1.49 0.79 -1.32; H 2.52 0.89 -0.98; H 1.11 1.68 -1.83; C 1.08 -0.51 -1.76; C 2.07 -1.65 -1.86; H 2.95 -1.45 -1.22; H 1.64 -2.61 -1.57; H 2.43 -1.73 -2.90; C -0.32 -0.67 -2.05; C -1.15 0.47 -1.84; H -2.23 0.29 -1.87; H -0.82 1.46 -2.16; C -0.92 -1.99 -2.48; H -0.39 -2.86 -2.06; H -0.89 -2.06 -3.58; H -1.98 -2.03 -2.17; C 1.26 -0.63 1.28; O 2.05 -1.02 2.01; C -0.31 1.81 0.78; O -0.47 2.85 1.22; N -3.83 -1.26 -0.43; H -4.78 -1.00 -0.66; H -3.73 -2.26 -0.49; Si -3.13 -0.48 0.96; N -3.80 -0.84 2.51; H -4.79 -0.83 2.67; H -3.32 -1.50 3.10; N -3.48 1.18 0.70; H -3.32 1.64 -0.18; H -3.49 1.82 1.48; O -1.59 -0.96 1.09; H -0.56 -1.49 0.19"}], "lowest_complexes_found": [{"what": "the reactants' complex", "enthalpy_over_the_free_reactants_at_298_K_kJ_mol": {"ωB97M-V": -114.9, "PW6B95-D3(BJ)": -106.8, "PBE0-D3(BJ)": -114.1, "r²SCAN-D4": -114.1, "range": "8.1 kJ/mol, 7% of their mean size", "signs": "agree"}, "entropy_at_298_K_J_mol_K": -209.3, "parting": ["H–O 0.97 Å, order 0.89"], "forming": ["Ru–H 2.89 Å, order 0.00", "Ru–O 3.51 Å, order 0.00"], "other_bonds_between_the_two": ["Ru–N 2.25 Å, order 0.39"], "charge_on_the_first_reactants_atoms_e": -0.12}]}], "rates": {"°C": [100, 200, 300, 400], "log10_rate_constant_cm3_per_molecule_and_s": {"ωB97M-V": [-26.9, -24.9, -23.5, -22.4], "PW6B95-D3(BJ)": [-28.6, -26.2, -24.5, -23.4], "PBE0-D3(BJ)": [-28.3, -25.9, -24.3, -23.2], "r²SCAN-D4": [-26.7, -24.7, -23.3, -22.3], "range": [1.9, 1.5, 1.2, 1.1]}, "ωB97M-V_log10_chance_per_collision": [-17.4, -15.3, -14.0, -13.0], "ωB97M-V_limited_at_300_°C_by": "a saddle", "ωB97M-V_tunnelling_factor_at_the_highest_saddle": [2.9, 1.9, 1.5, 1.3]}, "doubts": ["Some of these results are doubtful; see the notes after them."], "notes_on_the_results": {"doubts": ["In the product the new group has bent back and binds the metal again (Ru–N 2.17 Å, order 0.44), which lowers its enthalpy and entropy. A surface may not allow that, unless it's by a neighbouring group of the site itself.", "On the potential the singlet saddle's descent towards the products stops in a strained form, about 53 kJ/mol over them. The way between the two wasn't sought, so the barrier may be higher."]}, "run_times": ["search over shapes, conformers and spins, with the learned potential OrbMol-v2, 2 runs (12 to 21 atoms): 25 to 119 s each on 4 vCPUs (AMD EPYC, Intel Xeon).", "ωB97X-D3(BJ) relaxations and vibrations, and single points in four functionals, in PySCF, 2 runs (12 to 21 atoms): 212 to 2,797 s each on 8 vCPUs (AMD EPYC).", "search over shapes, conformers and spins, with the learned potential OrbMol-v2 (33 atoms): 220 s on 16 vCPUs (Intel Xeon).", "ωB97X-D3(BJ) relaxations and vibrations, and single points in four functionals, in PySCF, 3 runs (33 atoms): 6,845 to 10,602 s each on 32 vCPUs (AMD EPYC).", "search for a reaction's path, with the learned potential OrbMol-v2, 3 runs (33 atoms): 1,524 to 2,900 s each on 16 vCPUs (AMD EPYC).", "ωB97X-D3(BJ) saddle search and vibrations, and single points in four functionals, in PySCF (33 atoms): 3,065 s on 32 vCPUs (AMD EPYC).", "ωB97X-D3(BJ) relaxation of a complex, its vibrations, and single points in four functionals, in PySCF (33 atoms): 4,485 s on 32 vCPUs (AMD EPYC).", "search for forms with the ligands in other places, with the learned potential OrbMol-v2 (33 atoms): 132 s on 4 vCPUs (Intel Xeon)."]}